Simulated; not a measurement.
{"series": "Adsorption of the compounds MCp2 on chlorinated monoclinic HfO₂(-111), with 2.3 terminal Cl and 6.9 bridging Cl per nm²", "what_changes": "the central atom M", "about": "These values are gathered from the members' own records, and the series may have further members that aren't given here. A pair of members is compared in the methods that have both. The methods disagree on it if two put it in opposite orders, each by more than any stated margin, and it's otherwise too close to tell if one is within that margin. Signs are counted likewise. A percentage is null where the mean size is within the margin. Agreement between methods doesn't show that they're right.", "quantities": [{"quantity": "adsorption energy, in eV", "methods_and_checks": ["Plane-wave PAW DFT, with one adsorbate in a periodic slab's cell. A learned potential proposed the poses, r²SCAN+rVV10 relaxed the best, and the other functionals took its lowest structure, which they relaxed again on metals and left as it was elsewhere, so another form may be lower in them. Each value is for the lowest structure found in which the adsorbate stays whole, counted from the clean slab and the free adsorbate, and is negative for binding. A member that reacted in every start, or in effect in its lowest structure, is missing. Reactions weren't searched for and no barrier was calculated, so a member with no remark on a lower product may be only metastable too. Members can also differ in their cell, as each one's coverage shows, and unlike surfaces in their slab's thickness and in how fully they're ended."], "members": [{"member": "MgCp2", "note": "0.8 per nm²; no bond to the surface; its class is unchecked against measurements", "r²SCAN+rVV10": -0.52, "rev-vdW-DF2": -0.46, "RPBE-D3": -0.45, "HSE06-D3": -0.6, "ωB97M-V": -0.6}, {"member": "CoCp2", "note": "0.8 per nm²; no bond to the surface; its class is unchecked against measurements; its own record has a doubt", "r²SCAN+rVV10": -0.7, "rev-vdW-DF2": -0.8, "RPBE-D3": -0.8, "HSE06-D3": -0.5}, {"member": "RuCp2", "note": "0.8 per nm²; no bond to the surface; its class is unchecked against measurements", "r²SCAN+rVV10": -0.5, "rev-vdW-DF2": -0.43, "RPBE-D3": -0.44, "HSE06-D3": -0.59, "ωB97M-V": -0.57}], "agreement": {"margin": 0.05, "all methods": {"on_each_member's_sign": {"agree": 3, "disagree": 0}, "on_each_pair's_order": {"agree": 0, "disagree": 2, "too_close_to_tell": 1}}, "rev-vdW-DF2 against r²SCAN+rVV10": {"on_each_member's_sign": {"agree": 3, "disagree": 0}, "on_each_pair's_order": {"agree": 2, "disagree": 0, "too_close_to_tell": 1}, "mean_difference": 0.01, "mean_absolute_difference_as_percent_of_the_mean_size": 13.4, "mean_absolute_difference_in_changes_between_members_as_percent_of_their_mean_size": 85.0}, "RPBE-D3 against r²SCAN+rVV10": {"on_each_member's_sign": {"agree": 3, "disagree": 0}, "on_each_pair's_order": {"agree": 2, "disagree": 0, "too_close_to_tell": 1}, "mean_difference": 0.01, "mean_absolute_difference_as_percent_of_the_mean_size": 13.4, "mean_absolute_difference_in_changes_between_members_as_percent_of_their_mean_size": 85.0}, "HSE06-D3 against r²SCAN+rVV10": {"on_each_member's_sign": {"agree": 3, "disagree": 0}, "on_each_pair's_order": {"agree": 0, "disagree": 2, "too_close_to_tell": 1}, "mean_difference": 0.01, "mean_absolute_difference_as_percent_of_the_mean_size": 21.5, "mean_absolute_difference_in_changes_between_members_as_percent_of_their_mean_size": 145.0}, "ωB97M-V against r²SCAN+rVV10": {"on_each_member's_sign": {"agree": 2, "disagree": 0}, "on_each_pair's_order": {"agree": 0, "disagree": 0, "too_close_to_tell": 1}, "mean_difference": -0.075, "mean_absolute_difference_as_percent_of_the_mean_size": 14.7, "mean_absolute_difference_in_changes_between_members_as_percent_of_their_mean_size": null}}}]}